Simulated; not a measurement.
{"formula": "K4As2O7", "space_group": "C2/c", "property": "band gap", "method": {"name": "HSE06, without phonons or spin–orbit coupling, but for the values that name the coupling", "program": "dft", "known_error": "In our tests on crystals other than halides to which it gave 4 to 6 eV, HSE06 missed 14 measured band gaps by 0.4 eV on average, nearly always too narrow, and 28 edges of absorption by as much, either way."}, "notes": ["HSE06's band edges were sought on its k-mesh, at points where the ground state's bands lie at or near their edges, and where its own levels pointed to a narrower gap. So a place that symmetry doesn't fix is usually taken from those bands, and is only rough.", "Coordinates of k are in the reciprocal axes of the conventional cell."], "caution": "The crystal's structure or ground state is in some doubt; see the notes after the results.", "structure": {"cell": {"a": 6.489, "b": 11.19, "c": 13.191, "beta": 95.2}, "sites": [["K", "8f", 0.1551, 0.1927, 0.3751], ["K", "8f", 0.2025, 0.4667, 0.8998], ["As", "8f", 0.1455, 0.1358, 0.8545], ["O", "4e", 0, 0.9407, 0.25], ["O", "8f", 0.0277, 0.161, 0.5612], ["O", "8f", 0.1826, 0.4689, 0.1056], ["O", "8f", 0.2505, 0.2581, 0.8089]], "relaxed_in": "r²SCAN", "starting_structure": "a guess, made by putting other elements into another crystal's structure, and relaxing or resizing it with learned potentials"}, "values": {"band_gap_eV": 5.48, "gap_type": "indirect, but nearly direct", "valence_top_at": "near k = (0.38, 0.06, 0.32)", "conduction_bottom_at": "Γ", "least_direct_gap_eV": 5.5, "least_direct_gap_at": "Γ", "band_gap_with_spin_orbit_eV": 5.48}, "ground_state": {"method": "r²SCAN", "program": "dft", "energy_above_hull_meV_per_atom": 0, "band_gap_eV": 4.31, "magnetic_order": "none"}, "notes_on_the_results": {"notes": ["Spin–orbit coupling doesn't change the gap in r²SCAN on this structure, and so is taken not to change HSE06's.", "The remaining notes are on the crystal's structure and ground state.", "Learned potentials relaxed some other structures of this formula and put them higher, and DFT didn't calculate them, so one may still be lower."]}, "run_times": {"this_property": ["HSE06 single point with band energies (26 atoms, 12 k-points, bands at 5 k-points): 26 s on 16 vCPUs (Intel Xeon).", "r²SCAN+SOC single point with band energies (26 atoms, 24 k-points, with a search for the band edges over many further k-points): 37 s on 16 vCPUs (Intel Xeon).", "Together these used 17 vCPU-minutes.", "Of these, the runs added for a study of the band edges with spin–orbit coupling (methods run: r²SCAN+SOC) used 9.9 vCPU-minutes.", "A calculation may also rest on runs that weren't added for it."]}}